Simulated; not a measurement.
{"formula": "Ca3Y2Sb3O14", "space_group": "C2/m", "property": "Bader charges", "method": {"name": "r²SCAN, with Bader's analysis of the density", "program": "our DFT code", "known_error": "In our tests on over 100 crystals, our DFT code's and VASP's mean charges of an element differed by 0.01 e in the median, and by about 0.3 e at most, in perchlorates, where our DFT code's match a calculation with all the electrons."}, "notes": ["Sites are numbered by element in the order of the structure's list, and are given only where an element's atoms differ by 0.05 e or more.", "A Bader charge is not an oxidation state: in a salt it's usually smaller, and in an alloy it also counts how the atoms share the space.", "Our own script averages the atoms' charges, and gives any maximum of the density on a bond between two like atoms of a non-metal or metalloid to those atoms.", "Electrons between the atoms, as in an electride, count as an atom's unless the density has a maximum there.", "The values leave out spin–orbit coupling.", "The remaining notes are on the crystal's structure and ground state.", "Without a U, r²SCAN can turn an insulating oxide or halide with moments into a metal.", "r²SCAN can give a metal moments that are too large, or that the real one lacks, and can choose the wrong order."], "caution": "The crystal's structure or ground state is in some doubt; see the notes after the results.", "values": {"mean_charges_e": {"Ca": 1.62, "Y": 2.29, "Sb": 3.11, "O": -1.34}, "charges_of_unlike_sites_e": {"O1": -1.32, "O2": -1.32, "O3": -1.37, "O4": -1.35, "O5": -1.34}, "mean_basin_volumes_Å3": {"Ca": 11.7, "Y": 12.8, "Sb": 8.8, "O": 14.3}}, "structure": {"cell": {"a": 12.803, "b": 7.421, "c": 7.33, "beta": 124.38}, "sites": [["Ca", "2a", 0, 0, 0], ["Ca", "2b", 0, 0.5, 0], ["Ca", "2c", 0, 0, 0.5], ["Y", "4f", 0.25, 0.25, 0.5], ["Sb", "2d", 0, 0.5, 0.5], ["Sb", "4e", 0.25, 0.25, 0], ["O", "4i", 0.1282, 0, 0.3892], ["O", "4i", 0.187, 0, 0.9117], ["O", "4i", 0.3956, 0, 0.6179], ["O", "8j", 0.1088, 0.2977, 0.6884], ["O", "8j", 0.1435, 0.2654, 0.1121]], "relaxed_in": "r²SCAN", "starting_structure": "a guess, made by putting other elements into another crystal's structure, and relaxing or resizing it with learned potentials"}, "ground_state": {"method": "r²SCAN", "program": "our DFT code", "energy_above_hull_meV_per_atom": 54, "magnetic_order": "ferromagnetic"}, "notes_on_the_results": {"notes": ["The remaining notes are on the crystal's structure and ground state.", "The ground state's Fermi level lies about 0.2 eV below a gap of about 3.3 eV, with 1 hole between them for every 22 atoms. A functional without exact exchange, or a high symmetry, can spread out a carrier that the real crystal traps."]}, "run_times": {"this_property": ["Our DFT code, r²SCAN single point with Bader charges (22 atoms, 384 k-points, spin-polarised): 78 s on 16 vCPUs (AMD EPYC)."]}}